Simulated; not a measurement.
{"series": "Thermal ALD on Mo₅Si₃(110) from MoI4", "what_changes": "the co-reactant", "about": "These values are gathered from the members' own records, and the series may have further members that aren't given here. A pair of members is compared in the methods that have both. The methods disagree on it if two put it in opposite orders, each by more than any stated margin, and it's otherwise too close to tell if one is within that margin. Signs are counted likewise. A percentage is null where the mean size is within the margin. Agreement between methods doesn't show that they're right.", "quantities": [{"quantity": "the lowest temperature at which the film grows, limited or not, in K", "methods_and_checks": ["Our own mean-field simulations of thermal ALD on one face of the film, every 25 °C from 50 to 650 °C, with rate constants from plane-wave DFT: rev-vdW-DF2's structures and vibrations, and each functional's single points. Doses are 10 Pa of the precursor for 2 s and 100 Pa of each co-reactant for 10 s. optB88-vdW is close kin to rev-vdW-DF2, and RPBE has no dispersion, which can give a molecule a false barrier to landing. The model has only the film's own surface and buries free carbon only where a quantity says so, so it can miss the decomposition that ends a real window. It assumes that by-products never return, so that an uphill cycle can run, that a dose of Si or B limits itself, and that just one layer of a compound film can react in a cycle, and mixes freely. It also assumes that H and a co-reactant's own species don't crowd the precursor's, though in DFT's layers they do. Many windows rest on that, so a note gives rev-vdW-DF2's value with shared crowding where it differs. Each cycle has its own list of steps, whose choice can change a carbon-bearing precursor's growth hundreds of times, and decide whether there is any. A full layer can jam, since a step's products need their whole size in it, which can give a false lack of growth. Growth can be very sensitive to those sizes: making one residue 7% smaller cut one cycle's a hundredfold, and giving fragments that differ only in H their own sizes, in place of one, moved some onsets by over 200 K, in several functionals alike. Growth counts as the film's where it's near its composition, the precursor doesn't go on depositing with its residues, and no one foreign solid stays favoured, with over one atom a nm² of its foreign elements on the face, through all the doses (in unlimited growth, the precursor's) of the last cycle, or of most of the last ones where they swing. One usually is after some dose, so a real film may be impure. Growth doesn't count as self-limited where a longer dose of the precursor, or of a co-reactant with Al or Zn, was found to raise the deposit steeply, to several layers. All four functionals put every checked deposition from a halide, a carbonyl or RuO4 too far uphill, by about half of its enthalpy's mean size, so a lack of growth, or etching, may be false even where they agree. This model missed our pass mark against published processes (70% of each outcome right, and temperatures within 50 K, better than guessing their median and 75% in order). So did an earlier version, whose cases guided its changes. It ran at its own doses, on flat faces, and is fitted to no case, but wasn't built blind to any. Growth counted, self-limited or not, at any temperature that the paper tried, unless one foreign solid stayed favoured. The figures are rev-vdW-DF2's. Its new cases are too few for a pass. Of 6 processes that grew the metal, it grew it in 3, but all of those are just old cases with one more dose. In 6 that grew an oxide or a nitride, it grew no metal, but nothing else either. For 7 precursors, its temperatures of decomposition were a mean 219 K from the published ones (42% of the absolute temperature; +162 K with its sign), or 120 K (23%; +40 K) if their carbon can become graphite, against 85 K for guessing their median. Many of the published ones are only upper bounds, and one is disputed. On the old cases, which are no test of the changes, it grew the metal in 19 of the 24 that did (RPBE in 4, and rev-vdW-DF2 in 2 if every adsorbate crowds every other), and wrongly in 3 of the 11 that didn't. It was off by 78 K (16%; +58 K) in 18 lowest reported temperatures of growth, against 47 K for guessing, and by 267 K (50%; +255 K) in 8 of decomposition, or 126 K (24%; +37 K) with graphite, against 86 K. Temperatures outside 50 to 650 °C count as those ends, and without graphite 9 of the 15 precursors didn't decompose below 650 °C. Most of the processes that grew the metal burn the ligands of Ru, Rh or Ir, and none confirms the model's growth from a chloride, or of a silicide or an aluminide. The model also missed our pass mark on published processes for Co, Cu, Ni, Pt, W and four nitrides, with no silicide or aluminide among them. They were listed beforehand, but the model was then changed after runs on closely related cycles, and a few weren't calculated. In rev-vdW-DF2 it grew the metal in 13 of 15 that did (7 if every adsorbate crowds every other, and 4 in RPBE), though two of those were only a Cu precursor's own decomposition. The count stayed at 13 until more of nitrogen's steps were added, which made it 14, but that came after these results had been seen, so the gain is no test. It grew the metal in just 2 of 12 more that had been set aside as poorer tests. It grew a conducting nitride in 2 of 10 that did, and only from 450 °C. Of 28 that gave an oxide, another nitride or nothing, it wrongly grew the conductor in 11 (4 with that crowding), and nothing in 14. With O₂ or O₃ as the only co-reactant, all 12 processes of Co, Cu, Ni and W really gave oxides, but it gave the metal in 7. It was off by a mean 122 K (23% of the absolute temperature; +89 K with its sign) in 11 lowest reported temperatures of growth, most of all on the nitrides, against 79 K for guessing their median. In 11 temperatures of decomposition, many only bounds and none on Cu or Ni, it was off by 264 K (51%; +264 K), or 135 K (26%; +84 K) with graphite, against 66 K. Those figures count as 650 °C the 2 that didn't grow below that, and the 7 that didn't decompose (1 with graphite)."], "members": [{"member": "Si2Cl6 and then H2", "note": "None up to 923 K in rev-vdW-DF2, r²SCAN+rVV10, optB88-vdW and RPBE. Any metal from the precursor by itself grows at this compound face's rates, though it would soon cover the face, so such growth may be false. MoI3 leaves as fast as its vapour pressure in the model allows at 400 to 500 °C in rev-vdW-DF2; 425 to 550 °C in r²SCAN+rVV10; 425 to 500 °C in optB88-vdW. That rate is an upper bound, and the pressure can be several powers of ten off, so any etching, onset or end of growth there is unsure. In rev-vdW-DF2 MoI4's dose is over 10,000 times its vapour pressure at 50 to 75 °C, so it would probably just condense there. The model doesn't let it, so any growth there may be false. Growth counts as self-limited at 500 to 525 °C in r²SCAN+rVV10, though it's unlimited at a lower temperature. Only thresholds tell the two apart, so it may still rise in step with the dose."}, {"member": "Si2H6", "note": "None up to 923 K in rev-vdW-DF2, r²SCAN+rVV10, optB88-vdW and RPBE. Any metal from the precursor by itself grows at this compound face's rates, though it would soon cover the face, so such growth may be false. MoI3 leaves as fast as its vapour pressure in the model allows at 400 to 500 °C in rev-vdW-DF2; 425 to 550 °C in r²SCAN+rVV10; 425 to 525 °C in optB88-vdW. That rate is an upper bound, and the pressure can be several powers of ten off, so any etching, onset or end of growth there is unsure. In rev-vdW-DF2 MoI4's dose is over 10,000 times its vapour pressure at 50 to 75 °C, so it would probably just condense there. The model doesn't let it, so any growth there may be false. Growth counts as self-limited at 525 to 550 °C in r²SCAN+rVV10, though it's unlimited at a lower temperature. Only thresholds tell the two apart, so it may still rise in step with the dose."}, {"member": "Si3H8", "note": "None up to 923 K in rev-vdW-DF2, r²SCAN+rVV10, optB88-vdW and RPBE. Any metal from the precursor by itself grows at this compound face's rates, though it would soon cover the face, so such growth may be false. MoI3 leaves as fast as its vapour pressure in the model allows at 400 to 500 °C in rev-vdW-DF2; 425 to 550 °C in r²SCAN+rVV10; 425 to 525 °C in optB88-vdW. That rate is an upper bound, and the pressure can be several powers of ten off, so any etching, onset or end of growth there is unsure. In rev-vdW-DF2 MoI4's dose is over 10,000 times its vapour pressure at 50 to 75 °C, so it would probably just condense there. The model doesn't let it, so any growth there may be false. Growth counts as self-limited at 525 to 550 °C in r²SCAN+rVV10, though it's unlimited at a lower temperature. Only thresholds tell the two apart, so it may still rise in step with the dose."}, {"member": "SiCl4 and then H2", "note": "None up to 923 K in RPBE. With shared crowding, none. Any metal from the precursor by itself grows at this compound face's rates, though it would soon cover the face, so such growth may be false. MoI3 leaves as fast as its vapour pressure in the model allows at 400 to 500 °C in rev-vdW-DF2; 425 to 550 °C in r²SCAN+rVV10; 425 to 500 °C in optB88-vdW. That rate is an upper bound, and the pressure can be several powers of ten off, so any etching, onset or end of growth there is unsure. In rev-vdW-DF2 MoI4's dose is over 10,000 times its vapour pressure at 50 to 75 °C, so it would probably just condense there. The model doesn't let it, so any growth there may be false. Growth counts as self-limited at 500 to 525 °C in r²SCAN+rVV10, though it's unlimited at a lower temperature. Only thresholds tell the two apart, so it may still rise in step with the dose.", "rev-vdW-DF2": 698.0, "r²SCAN+rVV10": 773.0, "optB88-vdW": 673.0}, {"member": "SiH2Cl2", "note": "None up to 923 K in rev-vdW-DF2, r²SCAN+rVV10 and optB88-vdW. With shared crowding, 673 K. Any metal from the precursor by itself grows at this compound face's rates, though it would soon cover the face, so such growth may be false. MoI3 leaves as fast as its vapour pressure in the model allows at 400 to 500 °C in rev-vdW-DF2; 425 to 550 °C in r²SCAN+rVV10; 425 to 525 °C in optB88-vdW. That rate is an upper bound, and the pressure can be several powers of ten off, so any etching, onset or end of growth there is unsure. In rev-vdW-DF2 MoI4's dose is over 10,000 times its vapour pressure at 50 to 75 °C, so it would probably just condense there. The model doesn't let it, so any growth there may be false.", "RPBE": 648.0}, {"member": "SiH2I2", "note": "None up to 923 K in rev-vdW-DF2, r²SCAN+rVV10, optB88-vdW and RPBE. Any metal from the precursor by itself grows at this compound face's rates, though it would soon cover the face, so such growth may be false. MoI3 leaves as fast as its vapour pressure in the model allows at 400 to 500 °C in rev-vdW-DF2; 425 to 550 °C in r²SCAN+rVV10; 425 to 525 °C in optB88-vdW. That rate is an upper bound, and the pressure can be several powers of ten off, so any etching, onset or end of growth there is unsure. In rev-vdW-DF2 MoI4's dose is over 10,000 times its vapour pressure at 50 to 75 °C, so it would probably just condense there. The model doesn't let it, so any growth there may be false."}, {"member": "SiH3CH3", "note": "None up to 923 K in rev-vdW-DF2, r²SCAN+rVV10, optB88-vdW and RPBE. Any metal from the precursor by itself grows at this compound face's rates, though it would soon cover the face, so such growth may be false. MoI3 leaves as fast as its vapour pressure in the model allows at 400 to 500 °C in rev-vdW-DF2; 425 to 550 °C in r²SCAN+rVV10; 425 to 525 °C in optB88-vdW. That rate is an upper bound, and the pressure can be several powers of ten off, so any etching, onset or end of growth there is unsure. In rev-vdW-DF2 MoI4's dose is over 10,000 times its vapour pressure at 50 to 75 °C, so it would probably just condense there. The model doesn't let it, so any growth there may be false. Growth counts as self-limited at 525 to 550 °C in r²SCAN+rVV10, though it's unlimited at a lower temperature. Only thresholds tell the two apart, so it may still rise in step with the dose."}, {"member": "SiH3Cl", "note": "None up to 923 K in rev-vdW-DF2, r²SCAN+rVV10, optB88-vdW and RPBE. Any metal from the precursor by itself grows at this compound face's rates, though it would soon cover the face, so such growth may be false. MoI3 leaves as fast as its vapour pressure in the model allows at 400 to 500 °C in rev-vdW-DF2; 425 to 550 °C in r²SCAN+rVV10; 425 to 525 °C in optB88-vdW. That rate is an upper bound, and the pressure can be several powers of ten off, so any etching, onset or end of growth there is unsure. In rev-vdW-DF2 MoI4's dose is over 10,000 times its vapour pressure at 50 to 75 °C, so it would probably just condense there. The model doesn't let it, so any growth there may be false. Growth counts as self-limited at 525 to 550 °C in r²SCAN+rVV10, though it's unlimited at a lower temperature. Only thresholds tell the two apart, so it may still rise in step with the dose."}, {"member": "SiH3N(CH3)2", "note": "None up to 923 K in rev-vdW-DF2, r²SCAN+rVV10, optB88-vdW and RPBE. Any metal from the precursor by itself grows at this compound face's rates, though it would soon cover the face, so such growth may be false. MoI3 leaves as fast as its vapour pressure in the model allows at 400 to 500 °C in rev-vdW-DF2; 425 to 550 °C in r²SCAN+rVV10; 425 to 525 °C in optB88-vdW. That rate is an upper bound, and the pressure can be several powers of ten off, so any etching, onset or end of growth there is unsure. In rev-vdW-DF2 MoI4's dose is over 10,000 times its vapour pressure at 50 to 75 °C, so it would probably just condense there. The model doesn't let it, so any growth there may be false. Growth counts as self-limited at 525 to 550 °C in r²SCAN+rVV10, though it's unlimited at a lower temperature. Only thresholds tell the two apart, so it may still rise in step with the dose."}, {"member": "SiH4", "note": "None up to 923 K in rev-vdW-DF2, r²SCAN+rVV10, optB88-vdW and RPBE. Any metal from the precursor by itself grows at this compound face's rates, though it would soon cover the face, so such growth may be false. MoI3 leaves as fast as its vapour pressure in the model allows at 400 to 500 °C in rev-vdW-DF2; 425 to 550 °C in r²SCAN+rVV10; 425 to 525 °C in optB88-vdW. That rate is an upper bound, and the pressure can be several powers of ten off, so any etching, onset or end of growth there is unsure. In rev-vdW-DF2 MoI4's dose is over 10,000 times its vapour pressure at 50 to 75 °C, so it would probably just condense there. The model doesn't let it, so any growth there may be false. Growth counts as self-limited at 525 to 550 °C in r²SCAN+rVV10, though it's unlimited at a lower temperature. Only thresholds tell the two apart, so it may still rise in step with the dose."}, {"member": "SiH4 and then H2", "note": "None up to 923 K in rev-vdW-DF2, r²SCAN+rVV10, optB88-vdW and RPBE. Any metal from the precursor by itself grows at this compound face's rates, though it would soon cover the face, so such growth may be false. MoI3 leaves as fast as its vapour pressure in the model allows at 400 to 500 °C in rev-vdW-DF2; 425 to 550 °C in r²SCAN+rVV10; 425 to 525 °C in optB88-vdW. That rate is an upper bound, and the pressure can be several powers of ten off, so any etching, onset or end of growth there is unsure. In rev-vdW-DF2 MoI4's dose is over 10,000 times its vapour pressure at 50 to 75 °C, so it would probably just condense there. The model doesn't let it, so any growth there may be false. Growth counts as self-limited at 450 °C in rev-vdW-DF2; 500 to 550 °C in r²SCAN+rVV10, though it's unlimited at a lower temperature. Only thresholds tell the two apart, so it may still rise in step with the dose."}, {"member": "SiHCl3 and then H2", "note": "None up to 923 K in optB88-vdW and RPBE. With shared crowding, none. Any metal from the precursor by itself grows at this compound face's rates, though it would soon cover the face, so such growth may be false. MoI3 leaves as fast as its vapour pressure in the model allows at 400 to 500 °C in rev-vdW-DF2; 425 to 550 °C in r²SCAN+rVV10; 425 to 500 °C in optB88-vdW. That rate is an upper bound, and the pressure can be several powers of ten off, so any etching, onset or end of growth there is unsure. In rev-vdW-DF2 MoI4's dose is over 10,000 times its vapour pressure at 50 to 75 °C, so it would probably just condense there. The model doesn't let it, so any growth there may be false. Growth counts as self-limited at 500 to 525 °C in r²SCAN+rVV10, though it's unlimited at a lower temperature. Only thresholds tell the two apart, so it may still rise in step with the dose.", "rev-vdW-DF2": 673.0, "r²SCAN+rVV10": 748.0}], "agreement": {"margin": 25.0, "all methods but RPBE": {"on_each_member's_sign": {"agree": 2, "disagree": 0}, "on_each_pair's_order": {"agree": 0, "disagree": 0, "too_close_to_tell": 1}}, "all methods": {"on_each_member's_sign": {"agree": 2, "disagree": 0}, "on_each_pair's_order": {"agree": 0, "disagree": 0, "too_close_to_tell": 1}}, "r²SCAN+rVV10 against rev-vdW-DF2": {"on_each_member's_sign": {"agree": 2, "disagree": 0}, "on_each_pair's_order": {"agree": 0, "disagree": 0, "too_close_to_tell": 1}, "mean_difference": 75.0, "mean_absolute_difference_as_percent_of_the_mean_size": 10.9, "mean_absolute_difference_in_changes_between_members_as_percent_of_their_mean_size": null}}}, {"quantity": "the width of the film's window of self-limited growth up to 400 °C, in K (25 for each temperature in it)", "methods_and_checks": ["Our own mean-field simulations of thermal ALD on one face of the film, every 25 °C from 50 to 650 °C, with rate constants from plane-wave DFT: rev-vdW-DF2's structures and vibrations, and each functional's single points. Doses are 10 Pa of the precursor for 2 s and 100 Pa of each co-reactant for 10 s. optB88-vdW is close kin to rev-vdW-DF2, and RPBE has no dispersion, which can give a molecule a false barrier to landing. The model has only the film's own surface and buries free carbon only where a quantity says so, so it can miss the decomposition that ends a real window. It assumes that by-products never return, so that an uphill cycle can run, that a dose of Si or B limits itself, and that just one layer of a compound film can react in a cycle, and mixes freely. It also assumes that H and a co-reactant's own species don't crowd the precursor's, though in DFT's layers they do. Many windows rest on that, so a note gives rev-vdW-DF2's value with shared crowding where it differs. Each cycle has its own list of steps, whose choice can change a carbon-bearing precursor's growth hundreds of times, and decide whether there is any. A full layer can jam, since a step's products need their whole size in it, which can give a false lack of growth. Growth can be very sensitive to those sizes: making one residue 7% smaller cut one cycle's a hundredfold, and giving fragments that differ only in H their own sizes, in place of one, moved some onsets by over 200 K, in several functionals alike. Growth counts as the film's where it's near its composition, the precursor doesn't go on depositing with its residues, and no one foreign solid stays favoured, with over one atom a nm² of its foreign elements on the face, through all the doses (in unlimited growth, the precursor's) of the last cycle, or of most of the last ones where they swing. One usually is after some dose, so a real film may be impure. Growth doesn't count as self-limited where a longer dose of the precursor, or of a co-reactant with Al or Zn, was found to raise the deposit steeply, to several layers. All four functionals put every checked deposition from a halide, a carbonyl or RuO4 too far uphill, by about half of its enthalpy's mean size, so a lack of growth, or etching, may be false even where they agree. This model missed our pass mark against published processes (70% of each outcome right, and temperatures within 50 K, better than guessing their median and 75% in order). So did an earlier version, whose cases guided its changes. It ran at its own doses, on flat faces, and is fitted to no case, but wasn't built blind to any. Growth counted, self-limited or not, at any temperature that the paper tried, unless one foreign solid stayed favoured. The figures are rev-vdW-DF2's. Its new cases are too few for a pass. Of 6 processes that grew the metal, it grew it in 3, but all of those are just old cases with one more dose. In 6 that grew an oxide or a nitride, it grew no metal, but nothing else either. For 7 precursors, its temperatures of decomposition were a mean 219 K from the published ones (42% of the absolute temperature; +162 K with its sign), or 120 K (23%; +40 K) if their carbon can become graphite, against 85 K for guessing their median. Many of the published ones are only upper bounds, and one is disputed. On the old cases, which are no test of the changes, it grew the metal in 19 of the 24 that did (RPBE in 4, and rev-vdW-DF2 in 2 if every adsorbate crowds every other), and wrongly in 3 of the 11 that didn't. It was off by 78 K (16%; +58 K) in 18 lowest reported temperatures of growth, against 47 K for guessing, and by 267 K (50%; +255 K) in 8 of decomposition, or 126 K (24%; +37 K) with graphite, against 86 K. Temperatures outside 50 to 650 °C count as those ends, and without graphite 9 of the 15 precursors didn't decompose below 650 °C. Most of the processes that grew the metal burn the ligands of Ru, Rh or Ir, and none confirms the model's growth from a chloride, or of a silicide or an aluminide. The model also missed our pass mark on published processes for Co, Cu, Ni, Pt, W and four nitrides, with no silicide or aluminide among them. They were listed beforehand, but the model was then changed after runs on closely related cycles, and a few weren't calculated. In rev-vdW-DF2 it grew the metal in 13 of 15 that did (7 if every adsorbate crowds every other, and 4 in RPBE), though two of those were only a Cu precursor's own decomposition. The count stayed at 13 until more of nitrogen's steps were added, which made it 14, but that came after these results had been seen, so the gain is no test. It grew the metal in just 2 of 12 more that had been set aside as poorer tests. It grew a conducting nitride in 2 of 10 that did, and only from 450 °C. Of 28 that gave an oxide, another nitride or nothing, it wrongly grew the conductor in 11 (4 with that crowding), and nothing in 14. With O₂ or O₃ as the only co-reactant, all 12 processes of Co, Cu, Ni and W really gave oxides, but it gave the metal in 7. It was off by a mean 122 K (23% of the absolute temperature; +89 K with its sign) in 11 lowest reported temperatures of growth, most of all on the nitrides, against 79 K for guessing their median. In 11 temperatures of decomposition, many only bounds and none on Cu or Ni, it was off by 264 K (51%; +264 K), or 135 K (26%; +84 K) with graphite, against 66 K. Those figures count as 650 °C the 2 that didn't grow below that, and the 7 that didn't decompose (1 with graphite)."], "members": [{"member": "Si2Cl6 and then H2", "note": "Any metal from the precursor by itself grows at this compound face's rates, though it would soon cover the face, so such growth may be false. MoI3 leaves as fast as its vapour pressure in the model allows at 400 to 500 °C in rev-vdW-DF2; 425 to 550 °C in r²SCAN+rVV10; 425 to 500 °C in optB88-vdW. That rate is an upper bound, and the pressure can be several powers of ten off, so any etching, onset or end of growth there is unsure. In rev-vdW-DF2 MoI4's dose is over 10,000 times its vapour pressure at 50 to 75 °C, so it would probably just condense there. The model doesn't let it, so any growth there may be false. Growth counts as self-limited at 500 to 525 °C in r²SCAN+rVV10, though it's unlimited at a lower temperature. Only thresholds tell the two apart, so it may still rise in step with the dose.", "rev-vdW-DF2": 0.0, "r²SCAN+rVV10": 0.0, "optB88-vdW": 0.0, "RPBE": 0.0}, {"member": "Si2H6", "note": "Any metal from the precursor by itself grows at this compound face's rates, though it would soon cover the face, so such growth may be false. MoI3 leaves as fast as its vapour pressure in the model allows at 400 to 500 °C in rev-vdW-DF2; 425 to 550 °C in r²SCAN+rVV10; 425 to 525 °C in optB88-vdW. That rate is an upper bound, and the pressure can be several powers of ten off, so any etching, onset or end of growth there is unsure. In rev-vdW-DF2 MoI4's dose is over 10,000 times its vapour pressure at 50 to 75 °C, so it would probably just condense there. The model doesn't let it, so any growth there may be false. Growth counts as self-limited at 525 to 550 °C in r²SCAN+rVV10, though it's unlimited at a lower temperature. Only thresholds tell the two apart, so it may still rise in step with the dose.", "rev-vdW-DF2": 0.0, "r²SCAN+rVV10": 0.0, "optB88-vdW": 0.0, "RPBE": 0.0}, {"member": "Si3H8", "note": "Any metal from the precursor by itself grows at this compound face's rates, though it would soon cover the face, so such growth may be false. MoI3 leaves as fast as its vapour pressure in the model allows at 400 to 500 °C in rev-vdW-DF2; 425 to 550 °C in r²SCAN+rVV10; 425 to 525 °C in optB88-vdW. That rate is an upper bound, and the pressure can be several powers of ten off, so any etching, onset or end of growth there is unsure. In rev-vdW-DF2 MoI4's dose is over 10,000 times its vapour pressure at 50 to 75 °C, so it would probably just condense there. The model doesn't let it, so any growth there may be false. Growth counts as self-limited at 525 to 550 °C in r²SCAN+rVV10, though it's unlimited at a lower temperature. Only thresholds tell the two apart, so it may still rise in step with the dose.", "rev-vdW-DF2": 0.0, "r²SCAN+rVV10": 0.0, "optB88-vdW": 0.0, "RPBE": 0.0}, {"member": "SiCl4 and then H2", "note": "Any metal from the precursor by itself grows at this compound face's rates, though it would soon cover the face, so such growth may be false. MoI3 leaves as fast as its vapour pressure in the model allows at 400 to 500 °C in rev-vdW-DF2; 425 to 550 °C in r²SCAN+rVV10; 425 to 500 °C in optB88-vdW. That rate is an upper bound, and the pressure can be several powers of ten off, so any etching, onset or end of growth there is unsure. In rev-vdW-DF2 MoI4's dose is over 10,000 times its vapour pressure at 50 to 75 °C, so it would probably just condense there. The model doesn't let it, so any growth there may be false. Growth counts as self-limited at 500 to 525 °C in r²SCAN+rVV10, though it's unlimited at a lower temperature. Only thresholds tell the two apart, so it may still rise in step with the dose.", "rev-vdW-DF2": 0.0, "r²SCAN+rVV10": 0.0, "optB88-vdW": 0.0, "RPBE": 0.0}, {"member": "SiH2Cl2", "note": "Any metal from the precursor by itself grows at this compound face's rates, though it would soon cover the face, so such growth may be false. MoI3 leaves as fast as its vapour pressure in the model allows at 400 to 500 °C in rev-vdW-DF2; 425 to 550 °C in r²SCAN+rVV10; 425 to 525 °C in optB88-vdW. That rate is an upper bound, and the pressure can be several powers of ten off, so any etching, onset or end of growth there is unsure. In rev-vdW-DF2 MoI4's dose is over 10,000 times its vapour pressure at 50 to 75 °C, so it would probably just condense there. The model doesn't let it, so any growth there may be false.", "rev-vdW-DF2": 0.0, "r²SCAN+rVV10": 0.0, "optB88-vdW": 0.0, "RPBE": 0.0}, {"member": "SiH2I2", "note": "Any metal from the precursor by itself grows at this compound face's rates, though it would soon cover the face, so such growth may be false. MoI3 leaves as fast as its vapour pressure in the model allows at 400 to 500 °C in rev-vdW-DF2; 425 to 550 °C in r²SCAN+rVV10; 425 to 525 °C in optB88-vdW. That rate is an upper bound, and the pressure can be several powers of ten off, so any etching, onset or end of growth there is unsure. In rev-vdW-DF2 MoI4's dose is over 10,000 times its vapour pressure at 50 to 75 °C, so it would probably just condense there. The model doesn't let it, so any growth there may be false.", "rev-vdW-DF2": 0.0, "r²SCAN+rVV10": 0.0, "optB88-vdW": 0.0, "RPBE": 0.0}, {"member": "SiH3CH3", "note": "Any metal from the precursor by itself grows at this compound face's rates, though it would soon cover the face, so such growth may be false. MoI3 leaves as fast as its vapour pressure in the model allows at 400 to 500 °C in rev-vdW-DF2; 425 to 550 °C in r²SCAN+rVV10; 425 to 525 °C in optB88-vdW. That rate is an upper bound, and the pressure can be several powers of ten off, so any etching, onset or end of growth there is unsure. In rev-vdW-DF2 MoI4's dose is over 10,000 times its vapour pressure at 50 to 75 °C, so it would probably just condense there. The model doesn't let it, so any growth there may be false. Growth counts as self-limited at 525 to 550 °C in r²SCAN+rVV10, though it's unlimited at a lower temperature. Only thresholds tell the two apart, so it may still rise in step with the dose.", "rev-vdW-DF2": 0.0, "r²SCAN+rVV10": 0.0, "optB88-vdW": 0.0, "RPBE": 0.0}, {"member": "SiH3Cl", "note": "Any metal from the precursor by itself grows at this compound face's rates, though it would soon cover the face, so such growth may be false. MoI3 leaves as fast as its vapour pressure in the model allows at 400 to 500 °C in rev-vdW-DF2; 425 to 550 °C in r²SCAN+rVV10; 425 to 525 °C in optB88-vdW. That rate is an upper bound, and the pressure can be several powers of ten off, so any etching, onset or end of growth there is unsure. In rev-vdW-DF2 MoI4's dose is over 10,000 times its vapour pressure at 50 to 75 °C, so it would probably just condense there. The model doesn't let it, so any growth there may be false. Growth counts as self-limited at 525 to 550 °C in r²SCAN+rVV10, though it's unlimited at a lower temperature. Only thresholds tell the two apart, so it may still rise in step with the dose.", "rev-vdW-DF2": 0.0, "r²SCAN+rVV10": 0.0, "optB88-vdW": 0.0, "RPBE": 0.0}, {"member": "SiH3N(CH3)2", "note": "Any metal from the precursor by itself grows at this compound face's rates, though it would soon cover the face, so such growth may be false. MoI3 leaves as fast as its vapour pressure in the model allows at 400 to 500 °C in rev-vdW-DF2; 425 to 550 °C in r²SCAN+rVV10; 425 to 525 °C in optB88-vdW. That rate is an upper bound, and the pressure can be several powers of ten off, so any etching, onset or end of growth there is unsure. In rev-vdW-DF2 MoI4's dose is over 10,000 times its vapour pressure at 50 to 75 °C, so it would probably just condense there. The model doesn't let it, so any growth there may be false. Growth counts as self-limited at 525 to 550 °C in r²SCAN+rVV10, though it's unlimited at a lower temperature. Only thresholds tell the two apart, so it may still rise in step with the dose.", "rev-vdW-DF2": 0.0, "r²SCAN+rVV10": 0.0, "optB88-vdW": 0.0, "RPBE": 0.0}, {"member": "SiH4", "note": "Any metal from the precursor by itself grows at this compound face's rates, though it would soon cover the face, so such growth may be false. MoI3 leaves as fast as its vapour pressure in the model allows at 400 to 500 °C in rev-vdW-DF2; 425 to 550 °C in r²SCAN+rVV10; 425 to 525 °C in optB88-vdW. That rate is an upper bound, and the pressure can be several powers of ten off, so any etching, onset or end of growth there is unsure. In rev-vdW-DF2 MoI4's dose is over 10,000 times its vapour pressure at 50 to 75 °C, so it would probably just condense there. The model doesn't let it, so any growth there may be false. Growth counts as self-limited at 525 to 550 °C in r²SCAN+rVV10, though it's unlimited at a lower temperature. Only thresholds tell the two apart, so it may still rise in step with the dose.", "rev-vdW-DF2": 0.0, "r²SCAN+rVV10": 0.0, "optB88-vdW": 0.0, "RPBE": 0.0}, {"member": "SiH4 and then H2", "note": "Any metal from the precursor by itself grows at this compound face's rates, though it would soon cover the face, so such growth may be false. MoI3 leaves as fast as its vapour pressure in the model allows at 400 to 500 °C in rev-vdW-DF2; 425 to 550 °C in r²SCAN+rVV10; 425 to 525 °C in optB88-vdW. That rate is an upper bound, and the pressure can be several powers of ten off, so any etching, onset or end of growth there is unsure. In rev-vdW-DF2 MoI4's dose is over 10,000 times its vapour pressure at 50 to 75 °C, so it would probably just condense there. The model doesn't let it, so any growth there may be false. Growth counts as self-limited at 450 °C in rev-vdW-DF2; 500 to 550 °C in r²SCAN+rVV10, though it's unlimited at a lower temperature. Only thresholds tell the two apart, so it may still rise in step with the dose.", "rev-vdW-DF2": 0.0, "r²SCAN+rVV10": 0.0, "optB88-vdW": 0.0, "RPBE": 0.0}, {"member": "SiHCl3 and then H2", "note": "Any metal from the precursor by itself grows at this compound face's rates, though it would soon cover the face, so such growth may be false. MoI3 leaves as fast as its vapour pressure in the model allows at 400 to 500 °C in rev-vdW-DF2; 425 to 550 °C in r²SCAN+rVV10; 425 to 500 °C in optB88-vdW. That rate is an upper bound, and the pressure can be several powers of ten off, so any etching, onset or end of growth there is unsure. In rev-vdW-DF2 MoI4's dose is over 10,000 times its vapour pressure at 50 to 75 °C, so it would probably just condense there. The model doesn't let it, so any growth there may be false. Growth counts as self-limited at 500 to 525 °C in r²SCAN+rVV10, though it's unlimited at a lower temperature. Only thresholds tell the two apart, so it may still rise in step with the dose.", "rev-vdW-DF2": 0.0, "r²SCAN+rVV10": 0.0, "optB88-vdW": 0.0, "RPBE": 0.0}], "agreement": {"margin": 25.0, "all methods but RPBE": {"on_each_member's_sign": {"agree": 0, "disagree": 0, "too_close_to_tell": 12}, "on_each_pair's_order": {"agree": 0, "disagree": 0, "too_close_to_tell": 66}}, "all methods": {"on_each_member's_sign": {"agree": 0, "disagree": 0, "too_close_to_tell": 12}, "on_each_pair's_order": {"agree": 0, "disagree": 0, "too_close_to_tell": 66}}, "r²SCAN+rVV10 against rev-vdW-DF2": {"on_each_member's_sign": {"agree": 0, "disagree": 0, "too_close_to_tell": 12}, "on_each_pair's_order": {"agree": 0, "disagree": 0, "too_close_to_tell": 66}, "mean_difference": 0.0, "mean_absolute_difference_as_percent_of_the_mean_size": null, "mean_absolute_difference_in_changes_between_members_as_percent_of_their_mean_size": null}, "optB88-vdW against rev-vdW-DF2": {"on_each_member's_sign": {"agree": 0, "disagree": 0, "too_close_to_tell": 12}, "on_each_pair's_order": {"agree": 0, "disagree": 0, "too_close_to_tell": 66}, "mean_difference": 0.0, "mean_absolute_difference_as_percent_of_the_mean_size": null, "mean_absolute_difference_in_changes_between_members_as_percent_of_their_mean_size": null}, "RPBE against rev-vdW-DF2": {"on_each_member's_sign": {"agree": 0, "disagree": 0, "too_close_to_tell": 12}, "on_each_pair's_order": {"agree": 0, "disagree": 0, "too_close_to_tell": 66}, "mean_difference": 0.0, "mean_absolute_difference_as_percent_of_the_mean_size": null, "mean_absolute_difference_in_changes_between_members_as_percent_of_their_mean_size": null}}}]}